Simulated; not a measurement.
{"material": "perovskite BaTiO₃ with 5 Sn for Ti in 8 formula units, with its cations in a quasi-random order, stress-free", "wanted": "its energy against competing phases", "series": ["perovskite BaTiO₃ with 5 M for Ti in 8 formula units, with its cations in a quasi-random order, stress-free: M changes", "perovskite ATiO₃ with 5 Sn for Ti in 8 formula units, with its cations in a quasi-random order, stress-free: A changes", "perovskite BaTiO₃ with n times 1 Sn for Ti, with its cations in a quasi-random order, stress-free: the share changes"], "method": "Plane-wave PAW DFT in VASP 6.6.1 (a patched build, r10), at 0 K and without spin, in a neutral periodic cell, Ba₈Ti₃Sn₅O₂₄. It has a cutoff of 600 eV, mostly the GW potentials, a correction for Pulay stress, and 8 k-points, moved a quarter of a step off Γ. Its cations' order is the one in that cell whose pair correlations are nearest to a random alloy's. The learned potential PET-MAD searched for distortions from 34 shaken starts, and PBEsol relaxed its lowest minimum. As the cell repeats, its remaining Ti atoms form endless sheets of sites under 4 Å apart. Each functional relaxed the atoms and the lattice itself, and went on downhill wherever a vibration at Γ was unstable, alone or with a strain, whose stiffness was taken from the learned potential. So only distortions with this cell's period were tried. Each other phase has its own search and relaxations, in a cell and on a k-mesh of its own. HSE06's energies are for the r²SCAN+rVV10 structures, as PBEsol's on a fine k-mesh plus the hybrid's change from it on a coarse one.", "definitions": "A formula unit is that of the undoped host, BaTiO₃, with its share of any added or missing atoms. Energies have no zero-point or thermal part, and no surfaces. A cell's framework is the bonds of the cations on Ti's sites, up to 1.3 times each one's mean length. The cell counts as its phase while it keeps most of the ideal framework's bonds, gains few others, and keeps roughly its shape, so it may be tilted, distorted, or rebuilt around a dopant. Coordinations are Hoppe's effective ones. Other compounds of these elements, which weren't tried, may lie lower.", "known_errors": ["These energies have no check against measurements for such oxides.", "In four cases, finer k-meshes moved these energies by up to 1.5 meV per formula unit (6% of that difference), and HSE06's by up to 4 meV (1% of that one).", "A doped cell is one arrangement, and not an average over them. So the arrangement, and the cell's shape, can decide the sign of a change, and of a trend with the share.", "The learned potential slightly favours polar forms. Of the first 135 cells that were searched again from another seed, two ended lower, by 1 and 4 meV per formula unit. "], "a_formula_unit_could_split_into": {"perovskite BaTiO₃": 0.375, "perovskite BaSnO₃": 0.625}, "its energy over the compounds into which it could split, in meV per formula unit": {"r²SCAN+rVV10": -3.0, "PBEsol": -2.5, "LDA": -1.1, "HSE06": -0.3, "methods_agree_on_the_sign": "too close to tell"}, "each_phase_in_r²SCAN+rVV10": {"perovskite": {"space_group": "Amm2", "a_b_c_A": [4.057, 4.091, 4.091], "volume_per_formula_unit_A3": 67.89, "mean_bond_A_and_coordination": {"Ba": [2.883, 12.0], "Ti": [1.95, 5.1], "Sn": [2.058, 6.0]}, "framework's_bonds": {"ideal": 48, "lost": 0, "new": 0}, "largest_shift_from_an_ideal_site_A": 0.18, "HSE06_gap_eV": 3.91}, "perovskite BaTiO₃": {"space_group": "R3m", "a_b_c_A": [4.005, 4.005, 4.007], "volume_per_formula_unit_A3": 64.27, "mean_bond_A_and_coordination": {"Ba": [2.829, 11.9], "Ti": [1.952, 5.1]}, "framework's_bonds": {"ideal": 24, "lost": 0, "new": 0}, "largest_shift_from_an_ideal_site_A": 0.19, "HSE06_gap_eV": 3.87}, "perovskite BaSnO₃": {"space_group": "Pm-3m", "a_b_c_A": [4.121, 4.121, 4.121], "volume_per_formula_unit_A3": 69.98, "mean_bond_A_and_coordination": {"Ba": [2.914, 12.0], "Sn": [2.06, 6.0]}, "framework's_bonds": {"ideal": 24, "lost": 0, "new": 0}, "largest_shift_from_an_ideal_site_A": 0.0, "HSE06_gap_eV": 2.63}}, "run_times": ["a search with the learned potential PET-MAD, 3 runs (20 to 40 atoms): 73 to 155 s each on 16 vCPUs (AMD EPYC).", "PBEsol relaxation in VASP, 2 runs (40 atoms): 261 to 306 s each on 32 vCPUs (AMD EPYC, Intel Xeon).", "PBEsol forces on displaced atoms in VASP, 5 runs (40 atoms): 1,557 to 2,349 s each on 32 vCPUs (AMD EPYC).", "r²SCAN+rVV10 relaxation in VASP (40 atoms): 1,295 s on 32 vCPUs (AMD EPYC).", "PBEsol permittivity and Born charges by perturbation theory in VASP, 2 runs (40 atoms): 2,850 to 3,056 s each on 32 vCPUs (AMD EPYC).", "r²SCAN+rVV10 forces on displaced atoms in VASP, 6 runs (40 atoms): 855 to 1,795 s each on 32 vCPUs (AMD EPYC, Intel Xeon).", "r²SCAN+rVV10 relaxation under constant forces in VASP (40 atoms): 1,145 s on 32 vCPUs (Intel Xeon).", "r²SCAN+rVV10 levels on a fine mesh in VASP (40 atoms): 4,351 s on 32 vCPUs (AMD EPYC).", "PBEsol relaxation under constant forces in VASP (40 atoms): 338 s on 32 vCPUs (AMD EPYC).", "PBEsol levels on a fine mesh in VASP, 2 runs (40 atoms): 702 to 1,048 s each on 32 vCPUs (AMD EPYC).", "LDA relaxation in VASP (40 atoms): 540 s on 32 vCPUs (AMD EPYC).", "LDA forces on displaced atoms in VASP, 2 runs (40 atoms): 257 to 1,254 s each on 32 vCPUs (AMD EPYC).", "LDA permittivity and Born charges by perturbation theory in VASP (40 atoms): 3,499 s on 32 vCPUs (Intel Xeon).", "LDA relaxation under constant forces in VASP (40 atoms): 191 s on 32 vCPUs (Intel Xeon).", "LDA levels on a fine mesh in VASP (40 atoms): 752 s on 32 vCPUs (AMD EPYC).", "HSE06 single point in VASP, 3 runs (20 to 40 atoms): 410 to 1,379 s each on 32 vCPUs (AMD EPYC).", "dielectric-dependent hybrid single point in VASP (40 atoms): 1,215 s on 32 vCPUs (AMD EPYC).", "PBEsol relaxation in VASP, 7 runs (20 atoms): 140 to 409 s each on 16 vCPUs (AMD EPYC, Intel Xeon).", "PBEsol forces on displaced atoms in VASP, 4 runs (20 atoms): 578 to 845 s each on 16 vCPUs (AMD EPYC).", "r²SCAN+rVV10 relaxation in VASP, 2 runs (20 atoms): 628 to 1,662 s each on 16 vCPUs (AMD EPYC).", "PBEsol permittivity and Born charges by perturbation theory in VASP, 2 runs (20 atoms): 1,086 to 1,120 s each on 16 vCPUs (AMD EPYC, Intel Xeon).", "r²SCAN+rVV10 forces on displaced atoms in VASP, 4 runs (20 atoms): 716 to 1,218 s each on 16 vCPUs (AMD EPYC).", "LDA relaxation in VASP, 2 runs (20 atoms): 174 to 349 s each on 16 vCPUs (AMD EPYC, Intel Xeon).", "LDA forces on displaced atoms in VASP, 2 runs (20 atoms): 438 to 547 s each on 16 vCPUs (AMD EPYC).", "PBEsol levels on a fine mesh in VASP, 2 runs (20 atoms): 127 to 291 s each on 16 vCPUs (AMD EPYC, Intel Xeon)."]}